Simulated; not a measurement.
{"series": "The 180° wall on (11-20), the armchair inversion boundary, in bulk ZnSe that is strained across its polar axis", "what_changes": "the biaxial strain", "about": "These values are gathered from the members' own records, and the series may have further members that aren't given here. A pair of members is compared in the methods that have both. The methods disagree on it if two put it in opposite orders, each by more than any stated margin, and it's otherwise too close to tell if one is within that margin. Signs are counted likewise. A percentage is null where the mean size is within the margin. Agreement between methods doesn't show that they're right.", "quantities": [{"quantity": "the wall's energy, in mJ/m²", "methods_and_checks": ["Plane-wave PAW DFT at 0 K in the DFT code. r²SCAN+rVV10, r²SCAN and PBEsol each have their own structures, and the LDA and HSE06 are single points on the first's, scaled to their own lattices. No directly measured wall energy was found to check these against."], "members": [{"member": "−3%", "r²SCAN+rVV10": 225.1, "r²SCAN": 202.7, "PBEsol": 201.3, "LDA": 228.8, "HSE06": 184.9}, {"member": "0%", "r²SCAN+rVV10": 177.2, "r²SCAN": 159.3, "PBEsol": 159.0, "LDA": 182.1, "HSE06": 145.4}, {"member": "+3%", "r²SCAN+rVV10": 133.9, "r²SCAN": 119.8, "PBEsol": 119.4, "LDA": 138.1, "HSE06": 109.4}], "agreement": {"margin": 2.0, "all methods": {"on_each_member's_sign": {"agree": 3, "disagree": 0}, "on_each_pair's_order": {"agree": 3, "disagree": 0}}, "r²SCAN against r²SCAN+rVV10": {"on_each_member's_sign": {"agree": 3, "disagree": 0}, "on_each_pair's_order": {"agree": 3, "disagree": 0}, "mean_difference": -18.1, "mean_absolute_difference_as_percent_of_the_mean_size": 10.1, "mean_absolute_difference_in_changes_between_members_as_percent_of_their_mean_size": 9.1}, "PBEsol against r²SCAN+rVV10": {"on_each_member's_sign": {"agree": 3, "disagree": 0}, "on_each_pair's_order": {"agree": 3, "disagree": 0}, "mean_difference": -18.8, "mean_absolute_difference_as_percent_of_the_mean_size": 10.5, "mean_absolute_difference_in_changes_between_members_as_percent_of_their_mean_size": 10.2}, "LDA against r²SCAN+rVV10": {"on_each_member's_sign": {"agree": 3, "disagree": 0}, "on_each_pair's_order": {"agree": 3, "disagree": 0}, "mean_difference": 4.27, "mean_absolute_difference_as_percent_of_the_mean_size": 2.4, "mean_absolute_difference_in_changes_between_members_as_percent_of_their_mean_size": 1.3}, "HSE06 against r²SCAN+rVV10": {"on_each_member's_sign": {"agree": 3, "disagree": 0}, "on_each_pair's_order": {"agree": 3, "disagree": 0}, "mean_difference": -32.2, "mean_absolute_difference_as_percent_of_the_mean_size": 18.0, "mean_absolute_difference_in_changes_between_members_as_percent_of_their_mean_size": 17.2}}}, {"quantity": "the barrier to one step of the whole wall, in mJ/m²", "methods_and_checks": ["Plane-wave PAW DFT at 0 K in the DFT code. r²SCAN+rVV10, r²SCAN and PBEsol each have their own structures, and the LDA and HSE06 are single points on the first's, scaled to their own lattices. These barriers are for a periodic cell, and none has been checked against a measurement. In AlN eight defects' effects on one changed by 100% of their mean size, on average, in a cell of twice the area."], "members": [{"member": "−3%", "r²SCAN+rVV10": 149.5, "r²SCAN": 147.3, "PBEsol": 154.6, "LDA": 167.3, "HSE06": 145.4}, {"member": "0%", "r²SCAN+rVV10": 125.2, "r²SCAN": 123.8, "PBEsol": 129.1, "LDA": 139.3, "HSE06": 120.3}, {"member": "+3%", "r²SCAN+rVV10": 107.8, "r²SCAN": 107.5, "PBEsol": 110.1, "LDA": 117.9, "HSE06": 104.8}], "agreement": {"margin": 2.0, "all methods": {"on_each_member's_sign": {"agree": 3, "disagree": 0}, "on_each_pair's_order": {"agree": 3, "disagree": 0}}, "r²SCAN against r²SCAN+rVV10": {"on_each_member's_sign": {"agree": 3, "disagree": 0}, "on_each_pair's_order": {"agree": 3, "disagree": 0}, "mean_difference": -1.3, "mean_absolute_difference_as_percent_of_the_mean_size": 1.0, "mean_absolute_difference_in_changes_between_members_as_percent_of_their_mean_size": 4.6}, "PBEsol against r²SCAN+rVV10": {"on_each_member's_sign": {"agree": 3, "disagree": 0}, "on_each_pair's_order": {"agree": 3, "disagree": 0}, "mean_difference": 3.77, "mean_absolute_difference_as_percent_of_the_mean_size": 3.0, "mean_absolute_difference_in_changes_between_members_as_percent_of_their_mean_size": 6.7}, "LDA against r²SCAN+rVV10": {"on_each_member's_sign": {"agree": 3, "disagree": 0}, "on_each_pair's_order": {"agree": 3, "disagree": 0}, "mean_difference": 14.0, "mean_absolute_difference_as_percent_of_the_mean_size": 11.0, "mean_absolute_difference_in_changes_between_members_as_percent_of_their_mean_size": 18.5}, "HSE06 against r²SCAN+rVV10": {"on_each_member's_sign": {"agree": 3, "disagree": 0}, "on_each_pair's_order": {"agree": 3, "disagree": 0}, "mean_difference": -4.0, "mean_absolute_difference_as_percent_of_the_mean_size": 3.1, "mean_absolute_difference_in_changes_between_members_as_percent_of_their_mean_size": 4.6}}}]}